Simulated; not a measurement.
{"formula": "Ni5Si3", "space_group": "C2/c", "property": "plasma frequency and Fermi velocity", "method": {"name": "r²SCAN", "program": "The DFT code and BoltzTraP2 26.3.1", "known_error": "In our tests on 28 metals, its plasma frequencies missed the measured ones by 13% in the median and were mostly too high, most of all in the magnets Fe and FeSn, at 1.7 and 2.6 times the measured."}, "notes": ["BoltzTraP2 interpolated the bands from 2321 irreducible k-points. The sums over the Fermi surface are at 300 K, without spin–orbit coupling. The plasma frequency is Drude's, unscreened. All electrons are taken to have one mean free path λ, which isn't calculated. Correlations that make electrons heavier are left out."], "caution": "The crystal's structure or ground state is in some doubt; see the notes after the results.", "structure": {"cell": {"a": 10.45, "b": 6.497, "c": 6.119, "beta": 120.62}, "sites": [["Ni", "4c", 0.25, 0.25, 0], ["Ni", "8f", 0.069, 0.2493, 0.1374], ["Ni", "8f", 0.1806, 0.4088, 0.5816], ["Si", "4e", 0, 0.5968, 0.25], ["Si", "8f", 0.1464, 0.0631, 0.5546]], "relaxed_in": "r²SCAN", "starting_structure": "a guess, made by putting other elements into another crystal's structure, and relaxing or resizing it with learned potentials"}, "values": {"plasma_frequency_eV": 3.56, "rms_fermi_velocity_1e5_m_per_s": 3.36, "resistivity_times_mean_free_path_1e-16_ohm_m2": 14.1, "lowest_plasma_frequency_eV": 3.45, "highest_plasma_frequency_eV": 3.64, "resistivity_times_mean_free_path_along_best_axis_1e-16_ohm_m2": 13.5, "resistivity_times_mean_free_path_along_worst_axis_1e-16_ohm_m2": 14.7}, "ground_state": {"method": "r²SCAN", "program": "dft", "energy_above_hull_meV_per_atom": 27, "magnetic_order": "none"}, "notes_on_the_results": {"notes": ["The plasma frequency is 3.64 eV at 16° from the normal to the ab plane, 3.60 along b and 3.45 at 16° from a, with a root mean square of 3.56. On their own k-mesh, these sums have 0.48 states per eV and atom at the Fermi level.", "The resistivity times λ is 13.5 × 10⁻¹⁶ Ω m² along a, 14.2 along b and 14.7 normal to the ab plane, with a harmonic mean of 14.1.", "The remaining notes are on the crystal's structure and ground state.", "Learned potentials relaxed some other structures of this formula and put them higher, and DFT didn't calculate them, so one may still be lower."]}, "run_times": {"this_property": ["r²SCAN single point with band energies, 10 runs (16 atoms, 252 k-points): from 16 s (bands at 116 k-points) to 43 s (bands at 774 k-points) on 16 vCPUs (AMD EPYC), summing to 4.8 min.", "BoltzTraP2, band interpolation and Boltzmann transport, 4 runs (16 atoms, 7 bands): from 5 s (116 irreducible k-points) to 24 s (2,321 irreducible k-points) on 4 vCPUs (Intel Xeon), summing to 41 s.", "Together these used 80 vCPU-minutes."]}}